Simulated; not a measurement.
{"material": "P-3m1 CaMg₂Bi₂(0001) on P6₃mc CdS(0001)A", "family": "junctions of semiconductors and insulators", "design": {"substrate": "CdS", "film": "CaMg2Bi2", "fit": 1}, "method": "One abrupt interface between two stoichiometric slabs in vacuum, at 0 K, with the film strained to the substrate. Indices are on the axes of each space group's standard setting. Each crystal was relaxed beforehand in r²SCAN+rVV10 in VASP. The learned potential PET-MAD ranked its faces and endings, and with D3 chose the arrangement, and but for magnetic metals and some other magnets set the film's thinning and inner displacements and each slab's far face, which DFT holds as they are. r²SCAN+rVV10 in our DFT code (PAW, 480 eV, dipole correction) relaxed up to 6 Å on each side of the interface, and the same atoms of each slab alone, for up to three pairs of endings. The values are those of the pair with the highest work of separation less the cost of its two cuts, which is the potential's. Band edges are those of the unstrained bulk crystals in HSE06, plus any spin–orbit shift, lined up by the atoms' potentials in each slab's middle, and followed to the interface along any field there. The spin–orbit shifts of CaMg₂Bi₂ are HSE06's own, on that build. They're how far the whole zone's edges move, against the mean potential, when the coupling is turned on. The spin–orbit shifts of CdS are from r²SCAN in VASP.", "check_against_measurements": {"summary": "The valence offsets were compared with published measurements on 103 pairs, whatever face was measured, and the conduction offsets on 40, many of them derived from measured gaps. They were 0.91 and 0.93 eV off (root mean square). Half of the valence offsets were within 0.38 eV, but 19 missed by over 1 eV, and the worst by 3.9 eV. Sorted afterwards, those with a face that is said to be made neutral by a partly filled plane, or with a warning of a field, did no better than predicting no change, and those with a gap of over 6 eV were about 1.2 eV off. The work and the dipole are unchecked. About a fifth of the library was added after this comparison: most of its magnets, ordered alloys and semimetals, every crystal of over 24 atoms, and those with Pr, Nd or a noble gas.", "properties": {"valence offset": {"bar": "missed, with a mean error in a change of 0.92 eV, against a bar of 0.35 and 1.76 for predicting no change", "least_change_taken_as_resolved": "0.95 eV"}, "conduction offset": {"bar": "missed, with a mean error in a change of 0.70 eV, against a bar of 0.35 and 1.42 for predicting no change", "least_change_taken_as_resolved": "0.95 eV"}}}, "warnings": ["Nothing tests how far the two crystals would react in time, or whether this interface could be grown. Other faces, endings or oxygen contents can give very different values."], "caution": "Some of these results are doubtful; see the notes after them.", "substrate": {"formula": "CdS", "space_group": "P6_3mc", "lattice_lengths_A": [4.149, 4.149, 6.761], "face": "(0001)A", "cells_in_the_ending": 4, "outer_planes_before_relaxing": "S, Cd₄ at 2.5 Å", "on_the_relaxed_bare_face": "each element's outermost atom lies at a depth of 0.0 Å for S and 1.5 Å for Cd", "hse06_gap_eV": 2.19, "r2scan_rvv10_gap_without_spin_orbit_coupling_eV": 1.59, "spin_orbit_coupling_included": true, "bare_ionisation_energy_eV": 6.66, "bare_electron_affinity_eV": 4.47}, "film": {"formula": "CaMg2Bi2", "space_group": "P-3m1", "lattice_lengths_A": [4.734, 4.734, 7.651], "face": "(0001)", "cells_in_the_ending": 1, "outer_planes_before_relaxing": "Mg, Bi at 1.0 Å, Ca at 2.8 Å", "on_the_relaxed_bare_face": "each element's outermost atom lies at a depth of 0.0 Å for Mg, 0.6 Å for Bi and 2.6 Å for Ca", "note": "The lattice lengths are the unstrained crystal's, and the bare levels the strained film's.", "hse06_gap_eV": 0.5, "r2scan_rvv10_gap_without_spin_orbit_coupling_eV": 1.05, "spin_orbit_coupling_included": true, "bare_ionisation_energy_eV": 3.34, "bare_electron_affinity_eV": 2.84}, "fit": "3 cells of CaMg₂Bi₂(0001) on 4 of CdS(0001)A, with [01-10] along [11-20], in 59.6 Å² and 101 atoms; the film is strained by +1.2% and +1.2% in the plane and −0.7% along its normal", "values": {"valence_offset_eV": null, "conduction_offset_eV": null, "work_of_separation_J_per_m2": 0.86, "shortest_distance_across_A": 2.41, "interface_dipole_eV": null, "alignment": null}, "standard_errors": {}, "definitions": {"valence_offset_eV": "The film's valence edge less the substrate's.", "conduction_offset_eV": "The film's conduction edge less the substrate's.", "work_of_separation_J_per_m2": "The energy to part the interface into two relaxed slabs, with the film still strained.", "shortest_distance_across_A": "The shortest distance between an atom of the substrate and one of the film.", "interface_dipole_eV": "How far joining raises the film's levels against the substrate's, from where a common vacuum level puts them."}, "search": ["the learned potential PET-MAD, with D3's dispersion, relaxed 32 placings, and has a work of separation of 0.99 J/m² for this one", "CdS(0001)A is made neutral by a partly filled outer plane, and ends, before relaxing and in 4 cells of its face, in S, Cd₄ at 2.5 Å", "CaMg₂Bi₂ ends, before relaxing and in one cell of its face, in Mg, Bi at 1.0 Å, Ca at 2.8 Å"], "other_endings": [], "bonding": "shortest distance across 2.41 Å (Mg–S, the film's atom first); contacts within 1.17 times their covalent radii and 0.7 Å of both atoms' shortest: Mg–S 5.0 per nm² at 2.41–2.42 Å, Ca–S 1.7 per nm² at 2.89 Å, Bi–Cd 5.0 per nm² at 2.91–2.92 Å, Mg–Cd 3.4 per nm² at 3.08–3.09 Å", "structure": {"cell_A": [[8.298, 0.0, 0.0], [-4.149, 7.187, 0.0], [0.0, 0.0, 57.6]], "symbols": "S S S Cd Cd Cd Cd S S S S Cd Cd Cd Cd S S S S Cd Cd Cd Cd S S S S Cd Cd Cd Cd S S S S Cd Cd Cd Cd S S S S Cd Cd Cd Cd S S S S Cd Cd Cd Cd S Mg Bi Ca Bi Mg Mg Bi Ca Bi Mg Mg Bi Ca Bi Mg Mg Bi Ca Bi Mg Mg Bi Ca Bi Mg Mg Bi Ca Bi Mg Mg Bi Ca Bi Mg Mg Bi Ca Bi Mg Mg Bi Ca Bi Mg", "substrate_atoms": 56, "positions_from_the_learned_potential_A": [[4.18, 4.82, 6.94], [2.06, 1.14, 6.93], [-0.06, 4.82, 6.94], [2.06, 5.55, 7.91], [3.75, 2.62, 7.91], [-2.09, 5.99, 7.89], [0.37, 2.62, 7.92], [2.07, 6.0, 10.4], [4.15, 2.4, 10.41], [-2.08, 5.99, 10.46], [-0.01, 2.4, 10.41], [6.21, 1.2, 11.24], [4.15, 4.8, 11.24], [2.07, 1.19, 11.24], [-0.02, 4.8, 11.24], [6.22, 1.2, 13.78], [4.15, 4.79, 13.78], [2.07, 1.2, 13.78], [-0.0, 4.79, 13.78], [2.07, 5.99, 14.62], [4.15, 2.4, 14.62], [-2.07, 5.99, 14.62], [-0.0, 2.4, 14.62], [2.07, 5.99, 17.16], [4.15, 2.4, 17.16], [-2.07, 5.99, 17.16], [-0.0, 2.4, 17.16], [6.22, 1.2, 18.0], [4.15, 4.79, 18.0], [2.07, 1.2, 18.0], [-0.0, 4.79, 18.0], [6.22, 1.2, 20.54], [4.15, 4.79, 20.54], [2.07, 1.2, 20.54], [-0.0, 4.79, 20.54], [2.07, 5.99, 21.38], [4.15, 2.4, 21.38], [-2.07, 5.99, 21.38], [-0.0, 2.4, 21.38], [2.07, 5.99, 23.92], [4.15, 2.4, 23.92], [-2.07, 5.99, 23.92], [-0.0, 2.4, 23.92], [6.2, 1.18, 24.71], [4.15, 4.79, 24.68], [2.1, 1.19, 24.73], [0.0, 4.81, 24.68], [6.3, 0.83, 27.29], [4.15, 4.78, 27.2], [2.27, 1.44, 27.33], [-0.35, 4.87, 27.22], [1.91, 5.39, 28.21], [4.65, 2.52, 28.21], [-2.39, 6.29, 28.25], [-0.06, 2.4, 27.49], [-0.11, 2.39, 30.14], [1.33, 4.68, 50.67], [2.72, 2.28, 50.09], [4.1, 4.68, 48.14], [1.34, 4.68, 46.3], [2.72, 2.28, 45.32], [1.34, 4.68, 43.34], [2.72, 2.28, 42.37], [4.1, 4.68, 40.54], [1.34, 4.68, 38.7], [2.72, 2.28, 37.73], [1.34, 4.68, 35.75], [2.7, 2.28, 34.77], [4.08, 4.71, 33.04], [1.66, 5.12, 31.06], [2.29, 2.11, 30.1], [-2.82, 7.07, 50.67], [-1.43, 4.68, 50.09], [-0.04, 7.07, 48.14], [-2.81, 7.07, 46.3], [-1.43, 4.68, 45.32], [-2.81, 7.07, 43.34], [-1.43, 4.68, 42.37], [-0.05, 7.07, 40.54], [-2.81, 7.07, 38.7], [-1.43, 4.68, 37.73], [-2.81, 7.07, 35.75], [-1.4, 4.65, 34.74], [-0.07, 7.12, 32.85], [-2.76, 6.72, 31.09], [-1.16, 4.51, 30.55], [5.48, 2.28, 50.67], [2.72, 7.07, 50.09], [-0.04, 2.28, 48.14], [5.48, 2.28, 46.3], [2.72, 7.07, 45.32], [5.48, 2.28, 43.34], [2.72, 7.07, 42.37], [-0.05, 2.28, 40.54], [5.48, 2.28, 38.7], [2.72, 7.07, 37.73], [5.48, 2.28, 35.75], [2.7, 7.1, 34.77], [0.01, 2.19, 32.94], [4.91, 2.44, 31.08], [6.76, 0.43, 30.14]], "relaxed_positions_A": [[4.18, 4.82, 6.94], [2.06, 1.14, 6.93], [-0.06, 4.82, 6.94], [2.06, 5.55, 7.91], [3.75, 2.62, 7.91], [-2.09, 5.99, 7.89], [0.37, 2.62, 7.92], [2.07, 6.0, 10.4], [4.15, 2.4, 10.41], [-2.08, 5.99, 10.46], [-0.01, 2.4, 10.41], [6.21, 1.2, 11.24], [4.15, 4.8, 11.24], [2.07, 1.19, 11.24], [-0.02, 4.8, 11.24], [6.22, 1.2, 13.78], [4.15, 4.79, 13.78], [2.07, 1.2, 13.78], [0.0, 4.79, 13.78], [2.07, 5.99, 14.62], [4.15, 2.4, 14.62], [-2.07, 5.99, 14.62], [0.0, 2.4, 14.62], [2.07, 5.99, 17.16], [4.15, 2.4, 17.16], [-2.07, 5.99, 17.16], [0.0, 2.4, 17.16], [6.22, 1.2, 18.0], [4.15, 4.79, 18.0], [2.07, 1.2, 18.0], [0.0, 4.79, 18.0], [6.22, 1.2, 20.54], [4.15, 4.79, 20.54], [2.07, 1.2, 20.54], [0.0, 4.79, 20.54], [2.07, 5.99, 21.38], [4.15, 2.4, 21.38], [-2.07, 5.99, 21.38], [0.0, 2.4, 21.38], [2.07, 5.99, 23.92], [4.15, 2.4, 23.92], [-2.07, 5.99, 23.92], [0.0, 2.4, 23.92], [6.2, 1.18, 24.74], [4.15, 4.79, 24.77], [2.1, 1.19, 24.77], [-0.0, 4.82, 24.73], [6.28, 0.84, 27.27], [4.14, 4.77, 27.28], [2.27, 1.42, 27.31], [-0.34, 4.87, 27.24], [1.89, 5.47, 28.28], [4.62, 2.47, 28.29], [-2.37, 6.31, 28.31], [-0.06, 2.39, 27.53], [-0.11, 2.37, 30.1], [1.34, 4.69, 50.73], [2.73, 2.29, 50.16], [4.12, 4.69, 48.21], [1.35, 4.69, 46.36], [2.73, 2.29, 45.39], [1.35, 4.69, 43.41], [2.73, 2.29, 42.43], [4.11, 4.69, 40.6], [1.35, 4.69, 38.77], [2.73, 2.29, 37.79], [1.35, 4.69, 35.82], [2.71, 2.29, 34.84], [4.08, 4.72, 33.06], [1.6, 5.09, 31.15], [2.29, 2.25, 30.31], [-2.81, 7.08, 50.73], [-1.42, 4.69, 50.16], [-0.03, 7.08, 48.21], [-2.8, 7.08, 46.36], [-1.42, 4.69, 45.39], [-2.8, 7.08, 43.41], [-1.42, 4.69, 42.43], [-0.04, 7.08, 40.6], [-2.8, 7.08, 38.77], [-1.42, 4.69, 37.79], [-2.8, 7.08, 35.82], [-1.4, 4.66, 34.81], [-0.06, 7.1, 32.96], [-2.69, 6.75, 31.18], [-1.23, 4.45, 30.6], [5.49, 2.29, 50.73], [2.73, 7.08, 50.16], [-0.03, 2.29, 48.21], [5.49, 2.29, 46.36], [2.73, 7.08, 45.39], [5.5, 2.29, 43.41], [2.73, 7.08, 42.43], [-0.04, 2.29, 40.6], [5.49, 2.29, 38.77], [2.73, 7.08, 37.79], [5.5, 2.29, 35.82], [2.72, 7.1, 34.83], [0.01, 2.23, 32.99], [4.96, 2.39, 31.17], [6.91, 0.34, 30.39]], "largest_force_eV_per_A": 0.021}, "notes_on_the_results": {"warnings": ["Alone, the slab of CdS carries a field, by which its bare levels were moved 0.17 eV.", "CdS's bare levels, and so the dipole, are those of its partly filled plane, and may be far from a real surface's. So may the line-up, where the crystals hardly bond.", "Alone, the slab of CdS has rearranged, moving an atom of S by 2.5 Å. Its bare levels are that slab's, and the work is measured against it.", "The comparison with measurements had no search of the whole zone, and took every spin–orbit shift from r²SCAN, so it doesn't test how the edges of CaMg₂Bi₂ are found here."], "why_null": "Values of valence_offset_eV, conduction_offset_eV, interface_dipole_eV and alignment that aren't known to be sound are left out."}, "run_times": ["structure search with the learned potential PET-MAD and D3 (101 atoms): 188 s on 16 vCPUs (AMD EPYC).", "r²SCAN+rVV10 potentials and edges of a bulk crystal in our DFT code, 2 runs (4 to 5 atoms): 5 s each on 16 vCPUs (AMD EPYC, Intel Xeon).", "HSE06 band edges of a bulk crystal in our DFT code, 2 runs (4 to 5 atoms): 15 to 23 s each on 16 vCPUs (AMD EPYC, Intel Xeon).", "r²SCAN+rVV10 relaxation of a slab in our DFT code, 3 runs (45 to 101 atoms): 33 to 172 s each on 16 vCPUs (AMD EPYC).", "r²SCAN+rVV10 single point of a slab in our DFT code, 3 runs (45 to 101 atoms): 40 to 202 s each on 16 vCPUs (AMD EPYC).", "HSE06 band edges of CdS, at listed points and over the zone, in our DFT code (4 atoms): 12 s on 16 vCPUs (AMD EPYC).", "HSE06 band edges of CaMg₂Bi₂, at listed points and over the zone, in our DFT code (5 atoms): 13 s on 16 vCPUs (AMD EPYC).", "HSE06 band edges of CaMg₂Bi₂ over the zone, without and with spin–orbit coupling, each started from r²SCAN, in our DFT code (5 atoms): 109 s on 16 vCPUs (Intel Xeon)."]}